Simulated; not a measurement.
{"formula": "FrLuSe2", "space_group": "R-3m", "property": "band gap", "method": {"name": "HSE06, without phonons or spin–orbit coupling, but for the values that name the coupling", "program": "dft", "known_error": "In our tests on 150 semiconductors to which it gave 1 to 4 eV, HSE06 missed the measured gap by 0.3 eV on average, and was up to about 1 eV too narrow in ionic ones."}, "notes": ["The change that spin–orbit coupling makes to the gap is from HSE06 made self-consistent with it.", "In our tests on 16 gaps under 4 eV, HSE06 with the coupling was 0.2 eV narrower than measured on average, and it can be 1 eV narrower in an ionic crystal.", "Coordinates of k are in the reciprocal axes of the conventional cell.", "The remaining notes are on the crystal's structure and ground state.", "Nearly all the compounds of Fr from which the hull is built are copies of like elements' compounds, so a missing competing phase is likelier than usual."], "values": {"band_gap_eV": 2.55, "gap_type": "indirect", "valence_top_at": "Γ", "conduction_bottom_at": "zone-boundary point k = (0, 0.5, 1)", "least_direct_gap_eV": 2.77, "least_direct_gap_at": "Γ", "band_gap_with_spin_orbit_eV": 2.37, "least_direct_gap_with_spin_orbit_eV": 2.59}, "structure": {"cell": {"a": 4.141, "c": 25.354}, "sites": [["Fr", "3a", 0, 0, 0], ["Lu", "3b", 0, 0, 0.5], ["Se", "6c", 0, 0, 0.2265]], "relaxed_in": "r²SCAN+rVV10", "starting_structure": "a guess, made by putting other elements into another crystal's structure, with its cell estimated from like compounds, by learned potentials and a fit to DFT's volumes"}, "ground_state": {"method": "r²SCAN+rVV10", "program": "dft", "energy_above_hull_meV_per_atom": 0, "band_gap_eV": 2.06, "band_gap_with_spin_orbit_eV": 1.9, "magnetic_order": "none"}, "run_times": {"this_property": ["HSE06 single point with band energies (4 atoms, 100 k-points, bands at 1 k-point): 14 s on 16 vCPUs (Intel Xeon).", "HSE06 single point (4 atoms, 32 k-points): 3 s on 16 vCPUs (AMD EPYC).", "HSE06+SOC single point (4 atoms, 32 k-points): 96 s on 16 vCPUs (Intel Xeon).", "Together these used 30 vCPU-minutes."]}}